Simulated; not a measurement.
{"series": "180° walls in monolayers of NbOI₂'s type, with Nb and X", "what_changes": "the element X", "about": "These values are gathered from the members' own records, and the series may have further members that aren't given here. A pair of members is compared in the methods that have both. The methods disagree on it if two put it in opposite orders, each by more than any stated margin, and it's otherwise too close to tell if one is within that margin. Signs are counted likewise. A percentage is null where the mean size is within the margin. Agreement between methods doesn't show that they're right.", "quantities": [{"quantity": "the lower wall's energy in the wider stripes, in meV/Å", "methods_and_checks": ["Plane-wave PAW DFT in VASP, for free-standing layers with static nuclei, each in its method's own structure. Each layer's type of structure is assumed, and it may never have been made in that form. These walls weren't checked against measurements."], "members": [{"member": "NbOBr₂", "r²SCAN+rVV10": 0.16, "PBEsol": 0.18}, {"member": "NbOCl₂", "r²SCAN+rVV10": 0.09, "PBEsol": 0.33, "LDA": 0.1}, {"member": "NbOF₂", "r²SCAN+rVV10": -1.75, "PBEsol": -1.79}, {"member": "NbOI₂", "r²SCAN+rVV10": 0.05, "PBEsol": -0.02}], "agreement": {"margin": 0.1, "all methods": {"on_each_member's_sign": {"agree": 2, "disagree": 0, "too_close_to_tell": 2}, "on_each_pair's_order": {"agree": 4, "disagree": 0, "too_close_to_tell": 2}}, "PBEsol against r²SCAN+rVV10": {"on_each_member's_sign": {"agree": 2, "disagree": 0, "too_close_to_tell": 2}, "on_each_pair's_order": {"agree": 4, "disagree": 0, "too_close_to_tell": 2}, "mean_difference": 0.0375, "mean_absolute_difference_as_percent_of_the_mean_size": 18.0, "mean_absolute_difference_in_changes_between_members_as_percent_of_their_mean_size": 17.2}}}]}